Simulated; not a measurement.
{"formula": "Sr2LaRuO6", "space_group": "C2/m", "property": "altermagnetism and spin splitting", "method": {"name": "r²SCAN", "program": "dft", "known_error": "Its classing of a given order agreed with a second analysis for all 137 antiferromagnets in our tests, so it is as sure as the calculated order and structure."}, "notes": ["These values belong to the calculated collinear order, which may well not be the real one, and another order would have others.", "In the calculated order, spins are opposed in half of the Ru–Ru pairs at 5.83 Å and in all at 5.89 Å. The real crystal's pattern can be another.", "The remaining notes are on the crystal's structure and ground state.", "r²SCAN can choose the wrong magnetic order, or give one to a crystal that really has none."], "caution": "The crystal's structure or ground state is in some doubt; see the notes after the results.", "structure": {"cell": {"a": 10.075, "b": 5.885, "c": 5.99, "beta": 123.88}, "sites": [["Sr", "4i", 0.2434, 0, 0.7245], ["La", "2a", 0, 0, 0], ["Ru", "2d", 0, 0.5, 0.5], ["O", "4i", 0.2786, 0, 0.1803], ["O", "8j", 0.0572, 0.2672, 0.3345]], "relaxed_in": "r²SCAN", "starting_structure": "a guess, made by putting other elements into a structure that a learned potential had relaxed, and scaling its cell"}, "values": {"is_altermagnet": false, "largest_spin_moment_within_a_sphere_μB": 1.63}, "ground_state": {"method": "r²SCAN", "program": "dft", "energy_above_hull_meV_per_atom": 36, "magnetic_order": "antiferromagnetic"}, "notes_on_the_results": {"notes": ["It isn't an altermagnet, since a translation takes one spin's atoms to the other's, which makes the two spins' bands the same at every k-point. None of the orders that were searched is one.", "The remaining notes are on the crystal's structure and ground state.", "Another structure of this formula, one built by analogy with a form of Sr₂GdRuO₆, in space group P2_1/c, lies 11 meV per atom below the crystal.", "Without a U, the gap in r²SCAN of a compound with moments on an open d shell can be several times too narrow.", "The ground state leaves out spin–orbit coupling, which is strong on Ru, and can change or remove the moments, and with them the order and any gap."]}}